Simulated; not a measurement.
{"formula": "ScRu6As4", "space_group": "P-6m2", "property": "plasma frequency and Fermi velocity", "method": {"name": "r²SCAN", "program": "The DFT code and BoltzTraP2 26.3.1", "known_error": "In our tests on 28 metals, its plasma frequencies missed the measured ones by 13% in the median and were mostly too high, most of all in the magnets Fe and FeSn, at 1.7 and 2.6 times the measured."}, "notes": ["BoltzTraP2 interpolated the bands from 273 irreducible k-points. The sums over the Fermi surface are at 300 K, without spin–orbit coupling. The plasma frequency is Drude's, unscreened. All electrons are taken to have one mean free path λ, which isn't calculated. Correlations that make electrons heavier are left out."], "structure": {"cell": {"a": 7.126, "c": 3.759}, "sites": [["Sc", "1a", 0, 0, 0], ["Ru", "3j", 0.5365, 0.4635, 0], ["Ru", "3k", 0.1982, 0.8018, 0.5], ["As", "1c", "1/3", "2/3", 0], ["As", "3k", 0.8137, 0.1863, 0.5]], "relaxed_in": "r²SCAN", "starting_structure": "a guess, made by putting other elements into another crystal's structure, and relaxing or resizing it with learned potentials"}, "values": {"plasma_frequency_eV": 2.81, "rms_fermi_velocity_1e5_m_per_s": 3.17, "resistivity_times_mean_free_path_1e-16_ohm_m2": 21.6, "lowest_plasma_frequency_eV": 1.93, "highest_plasma_frequency_eV": 4.03, "resistivity_times_mean_free_path_along_best_axis_1e-16_ohm_m2": 10.8, "resistivity_times_mean_free_path_along_worst_axis_1e-16_ohm_m2": 43.8}, "ground_state": {"method": "r²SCAN", "program": "dft", "energy_above_hull_meV_per_atom": 49, "magnetic_order": "none"}, "notes_on_the_results": {"notes": ["The plasma frequency is 1.93 eV in the ab plane and 4.03 along c, with a root mean square of 2.81. On their own k-mesh, these sums have 0.45 states per eV and atom at the Fermi level.", "The resistivity times λ is 43.8 × 10⁻¹⁶ Ω m² in the ab plane and 10.8 along c, with a harmonic mean of 21.6."]}, "run_times": {"this_property": ["r²SCAN single point with band energies (11 atoms, 396 k-points, bands at 56 k-points): 24 s on 4 vCPUs (AMD EPYC).", "r²SCAN single point with band energies, 4 runs (11 atoms, 396 k-points): from 10 s (bands at 120 k-points) to 31 s (bands at 320 k-points) on 16 vCPUs (AMD EPYC), summing to 87 s.", "BoltzTraP2, band interpolation and Boltzmann transport, 3 runs (11 atoms, 7 bands): from 3 s (56 irreducible k-points) to 4 s (273 irreducible k-points) on 4 vCPUs (Intel Xeon), summing to 10 s.", "Together these used 25 vCPU-minutes."]}}